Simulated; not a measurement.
{"material": "amorphous Si₇₉Sc₁₃Al₈ oxynitride with 26% N", "family": "silicate, aluminate and oxynitride glasses", "design": {"Al": 8, "Mg": 0, "Sr": 0, "La": 0, "Y": 0, "Sc": 13, "Ta": 0, "Ti": 0, "nitrogen": 26}, "nominal_atomic_percent": {"Si": 29.51, "Sc": 4.86, "Al": 2.99, "O": 46.36, "N": 16.29}, "method": "One small cell of this glass, which a learned potential quenched from the melt. r²SCAN in the DFT code relaxed the atoms without spin, in a cell whose volume the potential had set, and HSE06 was run on the result. A gap lies between a cell's highest filled and lowest empty levels at Γ, so tail and defect states count. The formation energy is from the elements' crystals and O₂ and N₂ molecules, with no correction. The quench is many orders of magnitude faster than any real melt's, and the glass has no hydrogen or pores, so a deposited film may be denser or lighter. This composition may crystallise, unmix or lose nitrogen when it is really melted.", "check_against_measurements": "None of these values has been checked against measurements.", "atoms_in_the_cell": {"Al": 2, "N": 12, "O": 37, "Sc": 4, "Si": 23}, "shows_crystalline_order": false, "formation_energy_ev_per_atom": -2.497, "r2scan_gap_ev": 2.677, "hse06_gap_ev": 3.754, "relaxation": {"converged": true, "steps": 8, "energy_change_ev": -0.119, "largest_force_left_ev_per_angstrom": 0.057}, "structure_from_the_learned_potential": {"cubic_cell_side_angstrom": 10.066, "positions_angstrom": {"Al": [[6.896, 9.603, 9.479], [7.838, 2.98, 4.489]], "N": [[0.753, 9.09, 9.917], [5.575, 5.818, 1.721], [6.08, 8.48, 0.699], [2.858, 5.17, 7.196], [6.454, 3.145, 7.511], [7.638, 6.174, 10.025], [2.048, 7.66, 8.384], [3.973, 2.955, 8.761], [4.366, 3.259, 2.371], [1.414, 3.761, 2.061], [3.565, 8.954, 4.386], [7.188, 6.047, 7.157]], "O": [[3.698, 5.612, 9.764], [1.619, 4.172, 9.389], [6.89, 3.649, 0.944], [3.085, 5.61, 2.36], [1.795, 7.104, 5.652], [6.071, 0.906, 8.685], [0.179, 1.485, 1.161], [2.793, 1.325, 3.397], [1.287, 9.056, 3.245], [1.899, 2.721, 6.553], [8.455, 3.985, 8.634], [7.43, 8.451, 8.333], [3.651, 7.775, 1.488], [3.636, 9.471, 9.633], [9.081, 7.093, 5.089], [0.75, 6.458, 3.438], [8.407, 0.542, 9.648], [2.839, 4.17, 4.516], [9.752, 1.464, 7.182], [9.418, 4.074, 0.909], [0.614, 4.838, 5.644], [7.376, 1.563, 5.507], [7.736, 7.001, 2.634], [4.769, 1.436, 6.489], [5.459, 1.345, 3.907], [8.926, 9.311, 1.75], [5.455, 6.972, 4.636], [4.539, 0.427, 1.687], [8.104, 4.207, 5.724], [9.126, 2.677, 3.334], [1.355, 0.444, 5.394], [0.808, 6.341, 0.563], [2.047, 0.449, 7.895], [9.539, 6.914, 8.383], [6.741, 4.12, 3.578], [5.976, 9.364, 5.581], [4.103, 7.723, 6.737]], "Sc": [[9.422, 8.025, 3.093], [2.565, 7.443, 3.386], [7.989, 1.738, 7.876], [7.207, 6.098, 4.937]], "Si": [[0.951, 4.708, 0.662], [4.78, 8.271, 5.335], [7.977, 4.501, 0.068], [2.748, 6.89, 7.045], [2.099, 4.193, 5.987], [2.276, 10.022, 4.17], [7.877, 6.925, 8.415], [3.163, 4.359, 8.745], [5.87, 0.908, 5.418], [5.163, 2.179, 7.956], [4.509, 9.097, 0.876], [0.447, 6.325, 5.056], [9.642, 0.064, 0.579], [0.654, 7.424, 9.35], [2.892, 4.041, 2.895], [4.305, 1.566, 2.802], [4.055, 6.176, 1.15], [7.446, 4.406, 7.244], [5.885, 4.172, 2.18], [1.214, 1.281, 6.778], [10.064, 2.789, 2.067], [2.197, 9.307, 8.924], [6.805, 6.981, 1.282]]}}, "structure_relaxed_by_dft": {"cubic_cell_side_angstrom": 10.066, "positions_angstrom": {"Al": [[6.868, 9.601, 9.478], [7.831, 2.981, 4.485]], "N": [[0.745, 9.118, 9.871], [5.57, 5.821, 1.723], [6.072, 8.486, 0.709], [2.859, 5.161, 7.192], [6.539, 3.102, 7.602], [7.636, 6.204, 10.037], [2.038, 7.661, 8.368], [3.992, 2.951, 8.776], [4.368, 3.25, 2.353], [1.407, 3.772, 2.066], [3.557, 8.956, 4.4], [7.174, 6.037, 7.171]], "O": [[3.696, 5.608, 9.766], [1.621, 4.18, 9.402], [6.914, 3.676, 0.942], [3.073, 5.603, 2.35], [1.793, 7.078, 5.648], [6.045, 0.862, 8.645], [0.177, 1.469, 1.187], [2.784, 1.34, 3.41], [1.304, 9.05, 3.242], [1.956, 2.697, 6.498], [8.52, 4.082, 8.638], [7.427, 8.469, 8.331], [3.641, 7.766, 1.493], [3.644, 9.45, 9.624], [9.078, 7.063, 5.105], [0.74, 6.463, 3.456], [8.379, 0.537, 9.681], [2.844, 4.18, 4.502], [9.799, 1.498, 7.219], [9.433, 4.077, 0.91], [0.61, 4.812, 5.644], [7.368, 1.556, 5.478], [7.734, 7.008, 2.65], [4.785, 1.514, 6.456], [5.448, 1.325, 3.882], [8.948, 9.258, 1.732], [5.465, 6.989, 4.662], [4.491, 0.412, 1.683], [8.079, 4.205, 5.727], [9.128, 2.688, 3.333], [1.317, 0.427, 5.383], [0.777, 6.354, 0.546], [2.105, 0.434, 7.848], [9.527, 6.95, 8.366], [6.728, 4.104, 3.57], [5.956, 9.388, 5.62], [4.093, 7.725, 6.747]], "Sc": [[9.417, 8.002, 3.11], [2.565, 7.459, 3.405], [7.985, 1.641, 7.858], [7.197, 6.103, 4.987]], "Si": [[0.949, 4.73, 0.667], [4.782, 8.281, 5.361], [7.994, 4.533, 0.056], [2.746, 6.881, 7.044], [2.101, 4.187, 5.976], [2.268, 10.024, 4.176], [7.866, 6.944, 8.407], [3.165, 4.339, 8.748], [5.858, 0.926, 5.4], [5.175, 2.18, 7.956], [4.496, 9.082, 0.88], [0.442, 6.301, 5.062], [9.632, 0.061, 0.58], [0.646, 7.442, 9.331], [2.896, 4.039, 2.888], [4.289, 1.557, 2.795], [4.045, 6.173, 1.145], [7.481, 4.397, 7.276], [5.889, 4.177, 2.165], [1.238, 1.275, 6.767], [10.047, 2.807, 2.056], [2.203, 9.305, 8.902], [6.8, 6.994, 1.296]]}}, "run_times": ["a learned potential's quench at 7 K/ps in LAMMPS, 4 melts to a run, 4 runs (399 to 404 atoms): 3,518 to 4,807 s each on 4 vCPUs (AMD EPYC).", "a learned potential's quench of 6 small cells in LAMMPS (80 atoms): 200 s on 4 vCPUs (AMD EPYC).", "r²SCAN relaxation, 6 runs (78 to 83 atoms): 14 to 68 s each on 16 vCPUs (AMD EPYC, Intel Xeon).", "r²SCAN single point, 6 runs (78 to 83 atoms): 6 to 7 s each on 16 vCPUs (AMD EPYC, Intel Xeon).", "HSE06 single point, 6 runs (78 to 83 atoms): 12 to 26 s each on 16 vCPUs (AMD EPYC, Intel Xeon)."]}